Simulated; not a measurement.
{"series": "Wet etching by ClO⁻, as an oxidant, with 3 further water molecules: Si–SiH₃, with H or F on the centre", "what_changes": "the number of F groups on the centre", "about": "These values are gathered from the members' own records, and the series may have further members that aren't given here. A pair of members is compared in the methods that have both. The methods disagree on it if two put it in opposite orders, each by more than any stated margin, and it's otherwise too close to tell if one is within that margin. Signs are counted likewise. A percentage is null where the mean size is within the margin. Agreement between methods doesn't show that they're right.", "quantities": [{"quantity": "the free-energy barrier at 25 °C, in kJ/mol, as the largest rise from the separate reactants, their complex or an intermediate", "methods_and_checks": ["Each cluster is a free molecule, whose name gives the bond that breaks after a dash, or as atoms 1 and 2 of its SMILES, and one step's rate isn't a film's etch rate. The functionals' values are def2-TZVPD single points by PySCF 2.15.1, in SMD water unless another continuum is named, on B3LYP-D4's structures, which a learned potential proposed, and with B3LYP-D4's vibrations. Any CCSD(T) is Psi4 1.11's DLPNO, with MP2's correction to the basis limit and ωB97M-V's solvation. The separate reactants are the cluster alone, and the etchant with its waters, each at 1 mol/L but for water, which is pure. Every method's barrier is along the path whose top is the lowest found by ωB97M-V, though it may start from a minimum beside that path, and every method's highest free energy is on that same path, which needn't be the lowest by the other methods. These calculations missed their check against measurements. ωB97M-V's barriers are 13 kJ/mol (17%) off on average for molecules in water, and order 49 of 53 clearly different pairs rightly, but its differences are about as far off as the measured ones are large. Against films' etch rates it's 27 kJ/mol (30%) off for Si, Ge and their compounds, and 44 (54%) too low for metals' oxides. It orders only 24 of 35 clear pairs of films rightly, and wrongly makes nitride faster than silica in dilute HF, and Ge slower than Si in H₂O₂.", "The products' complex is the lowest oxidised form that was found, which may lie further steps beyond the last saddle.", "The search sought only the transfer of the oxidant's O, and not of its Cl, which may be much faster."], "members": [{"member": "SiH₂F–SiH₃", "note": "Oxidation in several steps. Its record lists a doubt.", "ωB97M-V": 40.7, "PBE0-D3(BJ)": 41.6, "r²SCAN-D4": 38.3, "LC-ωPBE-D3(BJ)": 51.2, "CCSD(T)": 44.6, "ωB97M-V in C-PCM": 37.3}, {"member": "SiHF₂–SiH₃", "note": "Oxidation in several steps. Its record lists a doubt.", "ωB97M-V": 32.8, "PBE0-D3(BJ)": 38.6, "r²SCAN-D4": 32.5, "LC-ωPBE-D3(BJ)": 41.0, "CCSD(T)": 41.2, "ωB97M-V in C-PCM": 29.3}, {"member": "SiF₃–SiH₃", "note": "Oxidation in several steps. Its record lists a doubt.", "ωB97M-V": 60.2, "PBE0-D3(BJ)": 57.3, "LC-ωPBE-D3(BJ)": 64.6, "CCSD(T)": 68.7, "ωB97M-V in C-PCM": 61.3}]}, {"quantity": "the path's highest free energy above the separate reactants at 25 °C, in kJ/mol", "methods_and_checks": ["Each cluster is a free molecule, whose name gives the bond that breaks after a dash, or as atoms 1 and 2 of its SMILES, and one step's rate isn't a film's etch rate. The functionals' values are def2-TZVPD single points by PySCF 2.15.1, in SMD water unless another continuum is named, on B3LYP-D4's structures, which a learned potential proposed, and with B3LYP-D4's vibrations. Any CCSD(T) is Psi4 1.11's DLPNO, with MP2's correction to the basis limit and ωB97M-V's solvation. The separate reactants are the cluster alone, and the etchant with its waters, each at 1 mol/L but for water, which is pure. Every method's barrier is along the path whose top is the lowest found by ωB97M-V, though it may start from a minimum beside that path, and every method's highest free energy is on that same path, which needn't be the lowest by the other methods. These calculations missed their check against measurements. ωB97M-V's barriers are 13 kJ/mol (17%) off on average for molecules in water, and order 49 of 53 clearly different pairs rightly, but its differences are about as far off as the measured ones are large. Against films' etch rates it's 27 kJ/mol (30%) off for Si, Ge and their compounds, and 44 (54%) too low for metals' oxides. It orders only 24 of 35 clear pairs of films rightly, and wrongly makes nitride faster than silica in dilute HF, and Ge slower than Si in H₂O₂.", "The products' complex is the lowest oxidised form that was found, which may lie further steps beyond the last saddle.", "The search sought only the transfer of the oxidant's O, and not of its Cl, which may be much faster."], "members": [{"member": "SiH₂F–SiH₃", "ωB97M-V": 40.7, "PBE0-D3(BJ)": 41.6, "r²SCAN-D4": 38.3, "LC-ωPBE-D3(BJ)": 49.1, "CCSD(T)": 44.6, "ωB97M-V in C-PCM": 37.3}, {"member": "SiHF₂–SiH₃", "ωB97M-V": 32.8, "PBE0-D3(BJ)": 38.6, "r²SCAN-D4": 32.5, "LC-ωPBE-D3(BJ)": 38.2, "CCSD(T)": 41.2, "ωB97M-V in C-PCM": 29.3}, {"member": "SiF₃–SiH₃", "ωB97M-V": 37.9, "PBE0-D3(BJ)": 44.2, "r²SCAN-D4": 36.5, "LC-ωPBE-D3(BJ)": 44.2, "CCSD(T)": 53.5, "ωB97M-V in C-PCM": 34.3}], "agreement": {"margin": 4.0, "all methods": {"on_each_member's_sign": {"agree": 3, "disagree": 0}, "on_each_pair's_order": {"agree": 0, "disagree": 1, "too_close_to_tell": 2}}, "PBE0-D3(BJ) against ωB97M-V": {"on_each_member's_sign": {"agree": 3, "disagree": 0}, "on_each_pair's_order": {"agree": 1, "disagree": 0, "too_close_to_tell": 2}, "mean_difference": 4.33, "mean_absolute_difference_as_percent_of_the_mean_size": 11.7, "mean_absolute_difference_in_changes_between_members_as_percent_of_their_mean_size": 68.4}, "r²SCAN-D4 against ωB97M-V": {"on_each_member's_sign": {"agree": 3, "disagree": 0}, "on_each_pair's_order": {"agree": 1, "disagree": 0, "too_close_to_tell": 2}, "mean_difference": -1.37, "mean_absolute_difference_as_percent_of_the_mean_size": 3.7, "mean_absolute_difference_in_changes_between_members_as_percent_of_their_mean_size": 26.6}, "LC-ωPBE-D3(BJ) against ωB97M-V": {"on_each_member's_sign": {"agree": 3, "disagree": 0}, "on_each_pair's_order": {"agree": 2, "disagree": 0, "too_close_to_tell": 1}, "mean_difference": 6.7, "mean_absolute_difference_as_percent_of_the_mean_size": 18.0, "mean_absolute_difference_in_changes_between_members_as_percent_of_their_mean_size": 38.0}, "CCSD(T) against ωB97M-V": {"on_each_member's_sign": {"agree": 3, "disagree": 0}, "on_each_pair's_order": {"agree": 1, "disagree": 0, "too_close_to_tell": 2}, "mean_difference": 9.3, "mean_absolute_difference_as_percent_of_the_mean_size": 25.0, "mean_absolute_difference_in_changes_between_members_as_percent_of_their_mean_size": 148.1}, "ωB97M-V in C-PCM against ωB97M-V": {"on_each_member's_sign": {"agree": 3, "disagree": 0}, "on_each_pair's_order": {"agree": 2, "disagree": 0, "too_close_to_tell": 1}, "mean_difference": -3.5, "mean_absolute_difference_as_percent_of_the_mean_size": 9.4, "mean_absolute_difference_in_changes_between_members_as_percent_of_their_mean_size": 2.5}}}]}